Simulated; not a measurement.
{"series": "Adsorption of aromatic rings on bare NiSi(010), in the setting Pnma, whose b is the shortest axis", "what_changes": "the ring", "about": "These values are gathered from the members' own records, and the series may have further members that aren't given here. A pair of members is compared in the methods that have both. The methods disagree on it if two put it in opposite orders, each by more than any stated margin, and it's otherwise too close to tell if one is within that margin. Signs are counted likewise. A percentage is null where the mean size is within the margin. Agreement between methods doesn't show that they're right.", "quantities": [{"quantity": "adsorption energy, in eV", "methods_and_checks": ["Plane-wave PAW DFT, with one adsorbate in a periodic slab's cell. A learned potential proposed the poses, r²SCAN+rVV10 relaxed the best, and the other functionals took its lowest structure, which they relaxed again on metals and left as it was elsewhere, so another form may be lower in them. Each value is for the lowest structure found in which the adsorbate stays whole, counted from the clean slab and the free adsorbate, and is negative for binding. A member that reacted in every start, or in effect in its lowest structure, is missing. Reactions weren't searched for and no barrier was calculated, so a member with no remark on a lower product may be only metastable too. Members can also differ in their cell, as each one's coverage shows, and unlike surfaces in their slab's thickness and in how fully they're ended."], "members": [{"member": "C6H6", "note": "0.9 per nm²; C bonded to the surface's Ni at 2.10 Å; counted from a metastable form of the clean slab; its class is unchecked against measurements; its own record has a doubt", "r²SCAN+rVV10": -1.53, "rev-vdW-DF2": -1.19, "vdW-DF2": 0.1}, {"member": "pyridine", "note": "0.9 per nm²; N bonded to the surface's Si at 1.83 Å; counted from a metastable form of the clean slab; its class is unchecked against measurements; its own record has a doubt", "r²SCAN+rVV10": -2.24, "rev-vdW-DF2": -1.89, "vdW-DF2": -0.63}, {"member": "pyrrole", "note": "0.9 per nm²; C bonded to the surface's Ni at 2.05 Å; counted from a metastable form of the clean slab; its class is unchecked against measurements", "r²SCAN+rVV10": -1.84, "rev-vdW-DF2": -1.5, "vdW-DF2": -0.56}, {"member": "thiophene", "note": "0.9 per nm²; C bonded to the surface's Si at 1.95 Å; counted from a metastable form of the clean slab; its class is unchecked against measurements; its own record has a doubt", "r²SCAN+rVV10": -2.31, "rev-vdW-DF2": -1.96, "vdW-DF2": -0.66}, {"member": "benzotriazole", "note": "0.9 per nm²; N bonded to the surface's Si at 1.80 Å; counted from a metastable form of the clean slab; its class is unchecked against measurements; its own record has a doubt", "r²SCAN+rVV10": -2.07, "rev-vdW-DF2": -1.74, "vdW-DF2": -0.85}], "agreement": {"margin": 0.05, "all methods": {"on_each_member's_sign": {"agree": 4, "disagree": 1}, "on_each_pair's_order": {"agree": 7, "disagree": 2, "too_close_to_tell": 1}}, "rev-vdW-DF2 against r²SCAN+rVV10": {"on_each_member's_sign": {"agree": 5, "disagree": 0}, "on_each_pair's_order": {"agree": 10, "disagree": 0}, "mean_difference": 0.342, "mean_absolute_difference_as_percent_of_the_mean_size": 17.1, "mean_absolute_difference_in_changes_between_members_as_percent_of_their_mean_size": 2.6}, "vdW-DF2 against r²SCAN+rVV10": {"on_each_member's_sign": {"agree": 4, "disagree": 1}, "on_each_pair's_order": {"agree": 7, "disagree": 2, "too_close_to_tell": 1}, "mean_difference": 1.48, "mean_absolute_difference_as_percent_of_the_mean_size": 74.0, "mean_absolute_difference_in_changes_between_members_as_percent_of_their_mean_size": 61.7}}}]}